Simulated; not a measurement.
{"reaction": "Ta(CH3O)4(NH2) + NH3 → Ta(CH3O)3(NH2)2 + CH3OH", "what": "Protolysis in the gas: the NH2 of NH3 takes the place of CH3O on Ta, and that leaves with its H.", "about": "One reaction of two uncharged molecules in the gas. The first is a precursor for atomic layer or chemical vapour deposition, a fragment of one or the product of its earlier exchanges, and the other a co-reactant, etchant, by-product or radical that it may meet. Such reactions run where doses overlap, and are only analogues of those on a surface. The reaction was listed by rule, so the same pair may react faster in another way, and its molecules may never have been made. Each is taken as a monomer, though some, such as BH3 and many of Al's, dimerise. Formulas show which atoms are joined, and no multiple bonds.", "method": {"program": "PySCF 2.15.1, in Gaussian basis sets with density fitting. Elements beyond Kr have scalar-relativistic core potentials, and lighter ones no relativity.", "search": "The learned potential OrbMol-v2 searched each molecule's shapes, conformers and spins. It sought the path from random guesses with the bonds half made, and by drawing the free molecules together, and followed each saddle down on both sides. Isomers of one complex are taken to interconvert freely.", "structures": "The lowest few forms of each molecule and the lowest path's saddles were relaxed in ωB97X-D3(BJ), in def2-TZVP with def2-SVP on C and H. So were that path's intermediates, and the reactants' complex and the deepest one where the potential binds them by over 34 kJ/mol, in one whole spin. That functional also gave the harmonic vibrations (by finite differences), the dipoles, the Mayer bond orders and the Hirshfeld charges, whose free atoms are spherical, spin-restricted Hartree–Fock ones.", "energies": "Single points on those structures in def2-TZVPD, with no counterpoise correction. ωB97M-V is the main method, and each molecule has the spin that is lowest in it. Open shells are unrestricted, and so is a singlet saddle, pair's complex or molecule with a partly filled d shell, where ωB97X-D3(BJ) finds that lower. Those states were tested for stability only in that functional, from which the others start. The d⁰ molecules of Cr, Ru and Os were tested too, unless a doubt says otherwise, but are taken as open shells only where all four functionals prefer that by 8 kJ/mol or more, since exact exchange favours it. Other singlet molecules are restricted and untested. r²SCAN has no exact exchange, and usually puts barriers too low. Spin–orbit coupling is left out, but for the levels of free O, OH and halogen atoms, which are from separate first-order PBE0 runs in our DFT code.", "thermal_terms": "Ideal gases at 1 bar, of rigid rotors with unscaled harmonic vibrations, each in one conformer. The entropy of modes under about 100 cm⁻¹ is damped by Grimme's formula. All the methods share these terms.", "rates": "Transition-state theory from the free reactants over each saddle, with Eckart's tunnelling. That is in series with their meeting, as hard spheres 5 Å across, and with the products' parting, by detailed balance with such a meeting (or for a single product, with its falling apart at kT/h). They're forward rates, in the limit of high pressure, with any complex in a steady state. An error of 10 kJ/mol changes one eightfold at 300 °C. The shared entropies' error can be tenfold too, and isn't in the spread."}, "known_errors": ["Against measurements on small molecules, ωB97M-V missed three of our five marks. Its reaction enthalpies are off by 7 kJ/mol on average (8%) in 27 cases with no transition metal, which passed, and by 20 (24%) in 14 with one, which missed. Its 16 rates of abstraction are off threefold on average, which passed. Its 12 other rates are off twentyfold, and their changes between like cases by 106%, which missed. The worst are its only two of transition metals: Ti(NMe2)4 with NH3 is ten million times too slow, for no known reason, and Fe(CO)4 with H2, which changes spin, 20,000 times too fast. Its 20 activation energies are off by 7 kJ/mol (42%), which missed. In that order CCSD(T), which lacks that Ti case, is off by 6%, 16%, elevenfold, eightfold and 21%. Four more cases have no calculated rate. Nearly all the rates are of silanes and germanes, and none is of Mo, W, Ru, Rh or Ir, nor of an exchange between centres, a silylation, an addition to an oxo or a transfer of O.", "In 47 random cases with a rate, most of them small, a separate search from other random starts gave one over ten times higher in 1 (2%), by 300,000 times, and over ten times lower in 2.", "DFT refines only the potential's lowest saddle for a stage, unless that fails. "], "molecules": {"Ta(CH3O)4(NH2)": {"spin": "singlet", "reacting_bonds": ["Ta–O 1.92 Å, order 1.04"], "charges_e": ["Ta +0.83"], "dipole_D": 1.56, "symmetry_number": 1}, "NH3": {"spin": "singlet", "reacting_bonds": ["H–N 1.01 Å, order 1.00"], "dipole_D": 1.7, "symmetry_number": 3}, "Ta(CH3O)3(NH2)2": {"spin": "singlet", "reacting_bonds": ["Ta–N 2.01 Å, order 1.13"], "charges_e": ["Ta +0.80"], "dipole_D": 1.67, "symmetry_number": 1}, "CH3OH": {"spin": "singlet", "reacting_bonds": ["H–O 0.96 Å, order 0.98"], "dipole_D": 1.78, "symmetry_number": 1}}, "reaction_enthalpy_at_298_K_kJ_mol": {"ωB97M-V": 49.1, "PW6B95-D3(BJ)": 51.0, "PBE0-D3(BJ)": 48.0, "r²SCAN-D4": 53.2, "range": "5.2 kJ/mol, 10% of their mean size", "signs": "agree"}, "of_which_zero_point_kJ_mol": 1.3, "reaction_entropy_at_298_K_J_mol_K": 9.4, "ωB97M-V_reaction_free_energy_at_1_bar_kJ_mol": {"100 °C": 45.3, "200 °C": 43.8, "300 °C": 42.3, "400 °C": 40.6}, "paths": [{"whole_spin": "singlet", "tries": 200, "path": "The lowest found. A lower one may exist.", "stages": [{"saddle_between": "the reactants' complex and the products' complex, by descents on the potential, whose saddle is like this one", "imaginary_mode_cm-1": "866i", "enthalpy_over_the_free_reactants_at_298_K_kJ_mol": {"ωB97M-V": 15.7, "PW6B95-D3(BJ)": 22.6, "PBE0-D3(BJ)": 11.8, "r²SCAN-D4": 8.3, "range": "14.3 kJ/mol, 98% of their mean size", "signs": "agree"}, "of_which_zero_point_kJ_mol": -0.6, "entropy_at_298_K_J_mol_K": -168.8, "parting": ["Ta–O 2.24 Å, order 0.46", "H–N 1.36 Å, order 0.41"], "forming": ["Ta–N 2.21 Å, order 0.70", "H–O 1.16 Å, order 0.54"], "charge_on_the_first_reactants_atoms_e": -0.01, "structure_Å": "Ta 0.00 0.00 0.00; C 2.42 -2.12 -0.08; H 1.79 -2.78 0.53; H 2.25 -2.37 -1.14; H 3.48 -2.31 0.16; O 2.10 -0.77 0.19; C 0.24 -1.30 2.75; H 1.27 -1.70 2.67; H 0.30 -0.32 3.26; H -0.37 -1.98 3.36; O -0.34 -1.15 1.48; C 0.77 2.87 1.07; H 1.86 2.97 0.91; H 0.25 3.42 0.27; H 0.52 3.34 2.03; O 0.41 1.52 1.08; C -0.47 -1.39 -2.80; H -0.89 -2.38 -3.03; H -1.16 -0.62 -3.19; H 0.49 -1.29 -3.33; O -0.30 -1.24 -1.42; N -1.74 0.86 -0.49; H -2.41 0.47 -1.14; H -2.11 1.69 -0.05; N 1.46 0.89 -1.39; H 1.33 0.72 -2.38; H 2.18 -0.02 -0.69; H 1.73 1.86 -1.28"}], "lowest_complexes_found": [{"what": "the reactants' complex", "enthalpy_over_the_free_reactants_at_298_K_kJ_mol": {"ωB97M-V": -52.6, "PW6B95-D3(BJ)": -46.1, "PBE0-D3(BJ)": -48.8, "r²SCAN-D4": -51.3, "range": "6.5 kJ/mol, 13% of their mean size", "signs": "agree"}, "entropy_at_298_K_J_mol_K": -153.9, "parting": ["Ta–O 2.00 Å, order 0.89", "H–N 1.02 Å, order 0.95"], "forming": ["Ta–N 2.38 Å, order 0.39", "H–O 2.25 Å, order 0.00"], "charge_on_the_first_reactants_atoms_e": -0.24}]}], "rates": {"°C": [100, 200, 300, 400], "log10_rate_constant_cm3_per_molecule_and_s": {"ωB97M-V": [-17.4, -16.7, -16.3, -15.9], "PW6B95-D3(BJ)": [-18.4, -17.5, -16.9, -16.4], "PBE0-D3(BJ)": [-16.9, -16.3, -15.9, -15.6], "r²SCAN-D4": [-16.6, -15.9, -15.6, -15.3], "range": [1.8, 1.6, 1.3, 1.1]}, "ωB97M-V_log10_chance_per_collision": [-8.2, -7.5, -7.1, -6.8], "ωB97M-V_limited_at_300_°C_by": "a saddle", "ωB97M-V_tunnelling_factor_at_the_highest_saddle": [1.0, 1.0, 1.0, 1.0]}, "run_times": ["search over shapes, conformers and spins, with the learned potential OrbMol-v2, 4 runs (4 to 24 atoms): 12 to 177 s each on 4 vCPUs (AMD EPYC).", "ωB97X-D3(BJ) relaxations and vibrations, and single points in four functionals, in PySCF, 2 runs (22 to 24 atoms): 2,348 to 2,503 s each on 16 vCPUs (AMD EPYC).", "ωB97X-D3(BJ) relaxations and vibrations, and single points in four functionals, in PySCF, 2 runs (4 to 6 atoms): 16 to 31 s each on 4 vCPUs (AMD EPYC).", "search for a reaction's path, with the learned potential OrbMol-v2, 2 runs (28 atoms): 1,512 to 1,717 s each on 16 vCPUs (AMD EPYC).", "ωB97X-D3(BJ) saddle search and vibrations, and single points in four functionals, in PySCF (28 atoms): 4,924 s on 16 vCPUs (AMD EPYC).", "ωB97X-D3(BJ) relaxation of a complex, its vibrations, and single points in four functionals, in PySCF (28 atoms): 2,359 s on 16 vCPUs (AMD EPYC)."]}